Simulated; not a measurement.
{"formula": "BaAuGe", "space_group": "P-6m2", "property": "Bader charges", "method": {"name": "r²SCAN, with Bader's analysis of the density", "program": "our DFT code", "known_error": "In our tests on over 100 crystals, our DFT code's and VASP's mean charges of an element differed by 0.01 e in the median, and by about 0.3 e at most, in perchlorates, where our DFT code's match a calculation with all the electrons."}, "notes": ["A Bader charge is not an oxidation state: in a salt it's usually smaller, and in an alloy it also counts how the atoms share the space.", "Our own script averages the atoms' charges, and gives any maximum of the density on a bond between two like atoms of a non-metal or metalloid to those atoms.", "Electrons between the atoms, as in an electride, count as an atom's unless the density has a maximum there.", "The values leave out spin–orbit coupling."], "caution": "The crystal's structure or ground state is in some doubt; see the notes after the results.", "values": {"mean_charges_e": {"Ba": 1.33, "Au": -0.93, "Ge": -0.39}, "mean_basin_volumes_Å3": {"Ba": 27.9, "Au": 30.5, "Ge": 26.4}}, "structure": {"cell": {"a": 4.47, "c": 4.897}, "sites": [["Ba", "1a", 0, 0, 0], ["Au", "1d", "1/3", "2/3", 0.5], ["Ge", "1f", "2/3", "1/3", 0.5]], "relaxed_in": "r²SCAN", "starting_structure": "a guess, made by putting other elements into a known structure and scaling its cell"}, "ground_state": {"method": "r²SCAN", "program": "our DFT code", "energy_above_hull_meV_per_atom": 37, "magnetic_order": "none"}, "notes_on_the_results": {"notes": ["The remaining notes are on the crystal's structure and ground state.", "The crystal's relaxation moved far from the starting structure."]}, "run_times": {"this_property": ["Our DFT code, r²SCAN single point with Bader charges (3 atoms, 3,150 k-points): 26 s on 4 vCPUs (Intel Xeon)."]}}